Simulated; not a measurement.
{"material": "P4/nmm Ta₂Se(001) on I4₁/a CaWO₄(001)", "family": "metals on semiconductors and insulators", "design": {"substrate": "CaWO4", "film": "Ta2Se", "fit": 1}, "method": "One abrupt interface between two stoichiometric slabs in vacuum, at 0 K, with the film strained to the substrate. Indices are on the axes of each space group's standard setting. Each crystal was relaxed beforehand in r²SCAN+rVV10 in VASP. The learned potential PET-MAD ranked its faces and endings, and with D3 chose the arrangement, and but for magnetic metals and some other magnets set the film's thinning and inner displacements and each slab's far face, which DFT holds as they are. r²SCAN+rVV10 in our DFT code (PAW, 480 eV, dipole correction) relaxed up to 6 Å on each side of the interface, and the same atoms of each slab alone, for up to three pairs of endings. The values are those of the pair with the highest work of separation less the cost of its two cuts, which is the potential's less what the bare slabs gain in DFT. Band edges are those of the unstrained bulk crystals in HSE06, plus any spin–orbit shift from r²SCAN in VASP, lined up by the atoms' potentials in each slab's middle, and followed to the interface along any field there.", "check_against_measurements": {"summary": "The barriers were compared with published measurements on 249 pairs, whatever face was measured and with a pair's two barriers related by its measured gap, and were 0.45 eV off for electrons and 0.53 for holes (root mean square), with the largest misses on wide gaps. Their differences between two substrates under one metal beat predicting none, though for electrons only narrowly without the gaps of over 5 eV, but those between two metals on one substrate didn't: they were 0.44 eV off against 0.38, though 70% of those measured at 0.2 eV or more had the right sign. The works were compared with those of 62 pairs, mostly from liquid drops on ceramics or glass and then raised by 28% (the median by which the solid metals' calculated surface energies exceed their liquids' measured surface tensions), and were 0.76 J/m² too high on average, most of all on nitrides, SiC and diamond, and their differences were worse than predicting none (1.04 against 0.54 J/m²). The dipole is unchecked. Where two metals' barriers were calculated to differ by 0.65 eV or more, the measured difference was typically a third of that, so a ranking of metals is the calculation's, and may not hold in real contacts. The 25 electron barriers that were calculated at 0.6 eV or less, with 1.5 eV or more for holes, were 0.5 eV too low on average. About a fifth of the library was added after this comparison: most of its magnets, ordered alloys and semimetals, every crystal of over 24 atoms, and those with Pr, Nd or a noble gas. Eleven electron barriers with those metals, seven of them Cr's, were then 0.77 eV off, or 0.43 without Cr on BN, which was 2.2 eV too low. Three more were stopped unfinished.", "properties": {"electron barrier": {"bar": "missed, with an error in a change of substrate of 0.63 eV, against a bar of 0.40 and 1.31 for predicting no change", "least_change_taken_as_resolved": "0.65 eV"}, "hole barrier": {"bar": "missed, with an error in a change of substrate of 0.80 eV, against a bar of 0.40 and 1.71 for predicting no change", "least_change_taken_as_resolved": "0.8 eV"}}, "failed": {"a barrier's change between two metals on one substrate": "an error of 0.44 eV, against a bar of 0.40 and 0.38 for predicting no change", "work of separation": "an error in a change of 1.04 J/m², against a bar of 0.45 and 0.54 for predicting no change"}}, "known_limit": "Against measurements of liquid metals on crystals with a gap, this method's works of separation did worse than predicting no change. They are those of ideal, clean faces, and can be many times the measured ones, above all on diamond, SiC and nitrides. Our DFT code often warns that a k-mesh, which is shifted off Γ, lacks the crystal's symmetry. For 107 bulk crystals with that warning, the HSE06 gaps were within 0.1 eV of VASP's. Its effect on the slabs is untested.", "warnings": ["Nothing tests how far the two crystals would react in time, or whether this interface could be grown. Other faces, endings or oxygen contents can give very different values."], "substrate": {"formula": "CaWO4", "space_group": "I4_1/a", "lattice_lengths_A": [5.222, 5.222, 11.258], "face": "(001)", "cells_in_the_ending": 1, "outer_planes_before_relaxing": "O₂, CaW at 1.0 Å, O₂ at 2.0 Å, O₂ at 2.8 Å", "on_the_relaxed_bare_face": "each element's outermost atom lies at a depth of 0.0 Å for O, 1.0 Å for W and 1.0 Å for Ca", "hse06_gap_eV": 5.58, "r2scan_rvv10_gap_without_spin_orbit_coupling_eV": 4.54, "spin_orbit_coupling_included": true, "bare_ionisation_energy_eV": 8.58, "bare_electron_affinity_eV": 3.0}, "film": {"formula": "Ta2Se", "space_group": "P4/nmm", "lattice_lengths_A": [3.366, 3.366, 9.98], "face": "(001)", "cells_in_the_ending": 1, "outer_planes_before_relaxing": "Se, Ta at 1.2 Å, Ta at 2.8 Å", "on_the_relaxed_bare_face": "each element's outermost atom lies at a depth of 0.0 Å for Se and 1.3 Å for Ta", "note": "The lattice lengths are the unstrained crystal's, and the bare levels the strained film's.", "bare_work_function_eV": 3.71}, "fit": "5 cells of Ta₂Se(001) on 2 of CaWO₄(001), with [2-10] along [110], in 54.5 Å² and 144 atoms; the film is strained by −1.9% and −1.9% in the plane and +2.1% along its normal", "values": {"electron_barrier_eV": 0.79, "hole_barrier_eV": 4.79, "work_of_separation_J_per_m2": 0.3, "shortest_distance_across_A": 3.11, "interface_dipole_eV": -0.08}, "standard_errors": {}, "definitions": {"electron_barrier_eV": "The substrate's conduction edge less the Fermi level.", "hole_barrier_eV": "The Fermi level less the substrate's valence edge.", "work_of_separation_J_per_m2": "The energy to part the interface into two relaxed slabs, with the film still strained.", "shortest_distance_across_A": "The shortest distance between an atom of the substrate and one of the film.", "interface_dipole_eV": "How far joining raises the film's levels against the substrate's, from where a common vacuum level puts them."}, "search": ["the learned potential PET-MAD, with D3's dispersion, relaxed 32 placings, and has a work of separation of 0.40 J/m² for this one", "CaWO₄ ends, before relaxing and in one cell of its face, in O₂, CaW at 1.0 Å, O₂ at 2.0 Å, O₂ at 2.8 Å", "Ta₂Se ends, before relaxing and in one cell of its face, in Se, Ta at 1.2 Å, Ta at 2.8 Å"], "other_endings": [], "bonding": "shortest distance across 3.11 Å (Se–O, the film's atom first); contacts within 1.17 times their covalent radii and 0.7 Å of both atoms' shortest: none", "structure": {"cell_A": [[5.222, 5.222, 0.0], [-5.222, 5.222, 0.0], [0.0, 0.0, 53.76]], "symbols": "O O Ca W O O O O Ca W O O O O Ca W O O O O Ca W O O O O Ca W O O O O Ca W O O O O Ca W O O O O Ca W O O O O Ca W O O O O Ca W O O O O Ca W O O O O Ca W O O O O Ca W O O O O Ca W O O Se Ta Ta Ta Ta Se Se Ta Ta Ta Ta Se Se Ta Ta Ta Ta Se Se Ta Ta Ta Ta Se Se Ta Ta Ta Ta Se Se Ta Ta Ta Ta Se Se Ta Ta Ta Ta Se Se Ta Ta Ta Ta Se Se Ta Ta Ta Ta Se Se Ta Ta Ta Ta Se", "substrate_atoms": 84, "positions_from_the_learned_potential_A": [[0.89, 4.07, 7.38], [-0.89, 6.39, 7.38], [2.61, 2.61, 8.39], [5.22, 5.23, 8.36], [3.93, 4.31, 9.26], [-3.93, 6.13, 9.26], [1.25, 3.47, 10.18], [-1.25, 6.97, 10.17], [-2.61, 5.22, 11.12], [-0.0, 2.61, 11.12], [-0.82, 9.08, 12.1], [0.82, 1.36, 12.1], [-1.79, 6.57, 12.99], [1.79, 3.87, 12.99], [0.0, 0.0, 13.97], [2.61, 2.61, 13.97], [1.35, 1.79, 14.94], [-1.35, 8.65, 14.94], [-1.35, 6.04, 15.8], [1.35, 4.4, 15.8], [0.0, 2.61, 16.78], [-2.61, 5.22, 16.78], [-3.43, 6.48, 17.76], [3.43, 3.96, 17.76], [0.82, 3.96, 18.62], [-0.82, 6.48, 18.62], [2.61, 2.61, 19.6], [0.0, 0.0, 19.6], [3.96, 4.4, 20.57], [-3.96, 6.04, 20.57], [1.26, 3.43, 21.47], [-1.26, 7.01, 21.48], [-2.61, 5.22, 22.42], [-0.0, 2.61, 22.42], [-0.86, 9.07, 23.41], [0.85, 1.37, 23.39], [-1.71, 6.53, 24.34], [1.73, 3.93, 24.31], [0.01, 0.03, 25.16], [2.64, 2.64, 25.19], [1.45, 1.8, 26.19], [-1.42, 8.74, 26.2], [0.89, 9.29, 7.38], [-0.89, 1.17, 7.38], [2.61, 7.83, 8.39], [-0.0, 5.23, 8.36], [-1.29, 4.31, 9.26], [1.29, 6.13, 9.26], [1.25, 8.69, 10.18], [-1.25, 1.75, 10.17], [2.61, 5.22, 11.12], [-0.0, 7.83, 11.12], [-0.82, 3.86, 12.1], [0.82, 6.58, 12.1], [3.43, 6.57, 12.99], [-3.43, 3.87, 12.99], [0.0, 5.22, 13.97], [2.61, 7.83, 13.97], [1.35, 7.01, 14.94], [-1.35, 3.43, 14.94], [3.87, 6.04, 15.8], [-3.87, 4.4, 15.8], [-0.0, 7.83, 16.78], [2.61, 5.22, 16.78], [1.79, 6.48, 17.76], [-1.79, 3.96, 17.76], [0.82, 9.18, 18.62], [-0.82, 1.26, 18.62], [2.61, 7.83, 19.6], [0.0, 5.22, 19.6], [-1.26, 4.4, 20.57], [1.26, 6.04, 20.57], [1.26, 8.65, 21.49], [-1.26, 1.79, 21.46], [2.61, 5.22, 22.41], [0.0, 7.83, 22.44], [-0.85, 3.85, 23.4], [0.86, 6.59, 23.41], [3.49, 6.51, 24.3], [-3.51, 3.92, 24.34], [-0.01, 5.19, 25.16], [2.58, 7.8, 25.19], [1.42, 6.92, 26.2], [-1.45, 3.42, 26.19], [0.0, 2.62, 46.38], [3.14, 6.79, 45.14], [0.01, 2.62, 43.51], [3.14, 6.8, 41.97], [0.01, 2.62, 40.31], [3.14, 6.8, 39.05], [0.01, 2.62, 36.23], [3.14, 6.8, 34.98], [0.01, 2.62, 33.32], [3.14, 6.79, 31.78], [0.0, 2.62, 30.15], [3.14, 6.8, 28.9], [-2.08, 6.8, 46.38], [-4.17, 5.75, 45.14], [-2.08, 6.8, 43.51], [-4.17, 5.75, 41.97], [-2.08, 6.8, 40.31], [-4.17, 5.75, 39.05], [-2.08, 6.79, 36.23], [-4.17, 5.75, 34.98], [-2.08, 6.79, 33.32], [-4.17, 5.75, 31.79], [-2.09, 6.8, 30.15], [-4.17, 5.75, 28.91], [4.18, 4.71, 46.38], [2.09, 3.66, 45.14], [4.18, 4.71, 43.51], [2.09, 3.66, 41.97], [4.18, 4.71, 40.31], [2.09, 3.66, 39.05], [4.18, 4.71, 36.23], [2.09, 3.66, 34.98], [4.18, 4.71, 33.32], [2.09, 3.66, 31.78], [4.17, 4.7, 30.15], [2.08, 3.66, 28.9], [-3.13, 3.66, 46.38], [0.0, 7.84, 45.14], [-3.13, 3.66, 43.51], [0.01, 7.84, 41.97], [-3.13, 3.66, 40.31], [0.01, 7.84, 39.05], [-3.13, 3.66, 36.23], [0.01, 7.84, 34.98], [-3.13, 3.66, 33.32], [0.0, 7.84, 31.78], [-3.13, 3.65, 30.15], [0.0, 7.84, 28.91], [1.05, 5.75, 46.38], [-1.04, 4.7, 45.14], [1.05, 5.75, 43.51], [-1.04, 4.71, 41.97], [1.05, 5.75, 40.31], [-1.04, 4.71, 39.05], [1.05, 5.75, 36.23], [-1.04, 4.71, 34.98], [1.05, 5.75, 33.32], [-1.04, 4.71, 31.79], [1.05, 5.76, 30.15], [-1.04, 4.72, 28.91]], "relaxed_positions_A": [[0.89, 4.07, 7.38], [-0.89, 6.39, 7.38], [2.61, 2.61, 8.39], [5.22, 5.23, 8.36], [3.93, 4.31, 9.26], [-3.93, 6.13, 9.26], [1.25, 3.47, 10.18], [-1.25, 6.97, 10.17], [-2.61, 5.22, 11.12], [-0.0, 2.61, 11.12], [-0.82, 9.08, 12.1], [0.82, 1.36, 12.1], [-1.79, 6.57, 12.99], [1.79, 3.87, 12.99], [0.0, 0.0, 13.97], [2.61, 2.61, 13.97], [1.35, 1.79, 14.94], [-1.35, 8.65, 14.94], [-1.35, 6.04, 15.8], [1.35, 4.4, 15.8], [0.0, 2.61, 16.78], [-2.61, 5.22, 16.78], [-3.43, 6.48, 17.76], [3.43, 3.96, 17.76], [0.82, 3.96, 18.62], [-0.82, 6.48, 18.62], [2.61, 2.61, 19.6], [0.0, 0.0, 19.6], [3.96, 4.4, 20.57], [-3.96, 6.04, 20.57], [1.24, 3.43, 21.43], [-1.23, 7.01, 21.45], [-2.61, 5.22, 22.42], [0.0, 2.61, 22.42], [-0.89, 9.07, 23.39], [0.88, 1.37, 23.38], [-1.67, 6.55, 24.25], [1.7, 3.92, 24.23], [0.02, 0.04, 25.17], [2.65, 2.66, 25.12], [1.5, 1.8, 26.13], [-1.43, 8.77, 26.13], [0.89, 9.29, 7.38], [-0.89, 1.17, 7.38], [2.61, 7.83, 8.39], [-0.0, 5.23, 8.36], [-1.29, 4.31, 9.26], [1.29, 6.13, 9.26], [1.25, 8.69, 10.18], [-1.25, 1.75, 10.17], [2.61, 5.22, 11.12], [-0.0, 7.83, 11.12], [-0.82, 3.86, 12.1], [0.82, 6.58, 12.1], [3.43, 6.57, 12.99], [-3.43, 3.87, 12.99], [0.0, 5.22, 13.97], [2.61, 7.83, 13.97], [1.35, 7.01, 14.94], [-1.35, 3.43, 14.94], [3.87, 6.04, 15.8], [-3.87, 4.4, 15.8], [0.0, 7.83, 16.78], [2.61, 5.22, 16.78], [1.79, 6.48, 17.76], [-1.79, 3.96, 17.76], [0.82, 9.18, 18.62], [-0.82, 1.26, 18.62], [2.61, 7.83, 19.6], [0.0, 5.22, 19.6], [-1.26, 4.4, 20.57], [1.26, 6.04, 20.57], [1.23, 8.66, 21.45], [-1.24, 1.79, 21.43], [2.61, 5.22, 22.41], [0.0, 7.83, 22.44], [-0.88, 3.85, 23.38], [0.89, 6.59, 23.39], [3.53, 6.52, 24.23], [-3.55, 3.9, 24.25], [-0.02, 5.18, 25.17], [2.57, 7.79, 25.12], [1.43, 6.9, 26.13], [-1.5, 3.42, 26.13], [0.0, 2.62, 46.45], [3.13, 6.79, 45.2], [0.0, 2.62, 43.57], [3.14, 6.8, 42.03], [0.0, 2.62, 40.37], [3.14, 6.8, 39.11], [0.01, 2.62, 36.3], [3.14, 6.8, 35.04], [0.0, 2.62, 33.38], [3.14, 6.79, 31.82], [0.0, 2.62, 30.18], [3.14, 6.79, 28.93], [-2.09, 6.8, 46.45], [-4.18, 5.75, 45.2], [-2.08, 6.8, 43.57], [-4.17, 5.75, 42.03], [-2.09, 6.8, 40.37], [-4.17, 5.75, 39.11], [-2.08, 6.8, 36.3], [-4.17, 5.75, 35.04], [-2.09, 6.8, 33.38], [-4.18, 5.75, 31.82], [-2.09, 6.8, 30.18], [-4.18, 5.74, 28.93], [4.18, 4.71, 46.45], [2.09, 3.66, 45.2], [4.18, 4.71, 43.57], [2.09, 3.66, 42.03], [4.18, 4.71, 40.37], [2.09, 3.66, 39.11], [4.18, 4.71, 36.3], [2.09, 3.66, 35.04], [4.18, 4.71, 33.38], [2.09, 3.66, 31.82], [4.18, 4.7, 30.18], [2.09, 3.66, 28.93], [-3.13, 3.66, 46.45], [0.0, 7.84, 45.2], [-3.13, 3.66, 43.57], [0.0, 7.84, 42.03], [-3.13, 3.66, 40.37], [0.0, 7.84, 39.11], [-3.13, 3.66, 36.3], [0.0, 7.84, 35.04], [-3.13, 3.66, 33.38], [0.0, 7.84, 31.82], [-3.13, 3.66, 30.18], [0.0, 7.84, 28.94], [1.05, 5.75, 46.45], [-1.04, 4.71, 45.2], [1.05, 5.75, 43.57], [-1.04, 4.71, 42.03], [1.05, 5.75, 40.37], [-1.04, 4.71, 39.11], [1.05, 5.75, 36.3], [-1.04, 4.71, 35.04], [1.05, 5.75, 33.38], [-1.04, 4.71, 31.82], [1.05, 5.76, 30.18], [-1.04, 4.71, 28.93]], "largest_force_eV_per_A": 0.053}, "run_times": ["structure search with the learned potential PET-MAD and D3 (144 atoms): 227 s on 16 vCPUs (Intel Xeon).", "r²SCAN+rVV10 potentials and edges of a bulk crystal in our DFT code (12 atoms): 8 s on 16 vCPUs (Intel Xeon).", "HSE06 band edges of a bulk crystal in our DFT code (12 atoms): 14 s on 16 vCPUs (AMD EPYC).", "r²SCAN+rVV10 relaxation of a slab in our DFT code, 3 runs (60 to 144 atoms): 52 to 228 s each on 16 vCPUs (Intel Xeon).", "r²SCAN+rVV10 single point of a slab in our DFT code, 3 runs (60 to 144 atoms): 41 to 628 s each on 16 vCPUs (AMD EPYC, Intel Xeon)."]}